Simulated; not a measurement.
{"material": "P4/nmm BiOF(001) on P4mm BaTiO₃(100)", "family": "junctions of semiconductors and insulators", "design": {"substrate": "BaTiO3", "film": "BiOF", "fit": 1}, "method": "One abrupt interface between two stoichiometric slabs in vacuum, at 0 K, with the film strained to the substrate. Indices are on the axes of each space group's standard setting. Each crystal was relaxed beforehand in r²SCAN+rVV10 in VASP. The learned potential PET-MAD ranked its faces and endings, and with D3 chose the arrangement, and but for magnetic metals and some other magnets set the film's thinning and inner displacements and each slab's far face, which DFT holds as they are. r²SCAN+rVV10 in our DFT code (PAW, 480 eV, dipole correction) relaxed up to 6 Å on each side of the interface, and the same atoms of each slab alone, for up to three pairs of endings. The values are those of the pair with the highest work of separation less the cost of its two cuts, which is the potential's less what the bare slabs gain in DFT. Band edges are those of the unstrained bulk crystals in HSE06, plus any spin–orbit shift, lined up by the atoms' potentials in each slab's middle, and followed to the interface along any field there. The spin–orbit shifts of BiOF are HSE06's own, on that build. They're how far the whole zone's edges move, against the mean potential, when the coupling is turned on. The spin–orbit shifts of BaTiO₃ are from r²SCAN in VASP.", "check_against_measurements": {"summary": "The valence offsets were compared with published measurements on 103 pairs, whatever face was measured, and the conduction offsets on 40, many of them derived from measured gaps. They were 0.91 and 0.93 eV off (root mean square). Half of the valence offsets were within 0.38 eV, but 19 missed by over 1 eV, and the worst by 3.9 eV. Sorted afterwards, those with a face that is said to be made neutral by a partly filled plane, or with a warning of a field, did no better than predicting no change, and those with a gap of over 6 eV were about 1.2 eV off. The work and the dipole are unchecked. About a fifth of the library was added after this comparison: most of its magnets, ordered alloys and semimetals, every crystal of over 24 atoms, and those with Pr, Nd or a noble gas.", "properties": {"valence offset": {"bar": "missed, with a mean error in a change of 0.92 eV, against a bar of 0.35 and 1.76 for predicting no change", "least_change_taken_as_resolved": "0.95 eV"}, "conduction offset": {"bar": "missed, with a mean error in a change of 0.70 eV, against a bar of 0.35 and 1.42 for predicting no change", "least_change_taken_as_resolved": "0.95 eV"}}}, "warnings": ["Nothing tests how far the two crystals would react in time, or whether this interface could be grown. Other faces, endings or oxygen contents can give very different values."], "caution": "Some of these results are doubtful; see the notes after them.", "substrate": {"formula": "BaTiO3", "space_group": "P4mm", "lattice_lengths_A": [3.976, 3.976, 4.038], "face": "(100)", "cells_in_the_ending": 1, "outer_planes_before_relaxing": "TiO₂, BaO at 2.0 Å", "on_the_relaxed_bare_face": "each element's outermost atom lies at a depth of 0.0 Å for O, 0.1 Å for Ti and 1.9 Å for Ba", "hse06_gap_eV": 3.28, "r2scan_rvv10_gap_without_spin_orbit_coupling_eV": 2.21, "spin_orbit_coupling_included": true, "bare_ionisation_energy_eV": 7.45, "bare_electron_affinity_eV": 4.16}, "film": {"formula": "BiOF", "space_group": "P4/nmm", "lattice_lengths_A": [3.729, 3.729, 6.179], "face": "(001)", "cells_in_the_ending": 1, "outer_planes_before_relaxing": "F, Bi at 0.8 Å, O₂ at 2.1 Å", "on_the_relaxed_bare_face": "each element's outermost atom lies at a depth of 0.0 Å for F, 0.8 Å for Bi and 2.1 Å for O", "note": "The lattice lengths are the unstrained crystal's, and the bare levels the strained film's.", "hse06_gap_eV": 4.09, "r2scan_rvv10_gap_without_spin_orbit_coupling_eV": 3.78, "spin_orbit_coupling_included": true, "bare_ionisation_energy_eV": 7.52, "bare_electron_affinity_eV": 3.43}, "fit": "5 cells of BiOF(001) on 4 of BaTiO₃(100), with [2-10] along [010], in 64.2 Å² and 190 atoms; the film is strained by −3.1% and −4.6% in the plane and +4.4% along its normal", "values": {"valence_offset_eV": -1.08, "conduction_offset_eV": -0.28, "work_of_separation_J_per_m2": 0.7, "shortest_distance_across_A": 2.18, "interface_dipole_eV": -1.01, "alignment": "staggered (type II), with the lower conduction edge in BiOF and the higher valence edge in BaTiO₃"}, "standard_errors": {}, "definitions": {"valence_offset_eV": "The film's valence edge less the substrate's.", "conduction_offset_eV": "The film's conduction edge less the substrate's.", "work_of_separation_J_per_m2": "The energy to part the interface into two relaxed slabs, with the film still strained.", "shortest_distance_across_A": "The shortest distance between an atom of the substrate and one of the film.", "interface_dipole_eV": "How far joining raises the film's levels against the substrate's, from where a common vacuum level puts them."}, "search": ["the learned potential PET-MAD, with D3's dispersion, relaxed 32 placings of 2 pairs of endings, and has a work of separation of 0.81 J/m² for this one", "BaTiO₃ ends, before relaxing and in one cell of its face, in TiO₂, BaO at 2.0 Å", "BiOF ends, before relaxing and in one cell of its face, in F, Bi at 0.8 Å, O₂ at 2.1 Å"], "other_endings": ["in the same DFT with BaTiO₃ ending in BaO, TiO₂ at 2.0 Å, which ranks 0.29 J/m² behind: valence offset −3.16 eV, conduction offset −2.36 eV, dipole +0.52 eV and work of separation 0.41 J/m², with a bare ionisation energy of 3.83 eV for BaTiO₃ and F–O nearest across (its joined cell's furthest atom, of F, moved 0.23 Å)"], "bonding": "shortest distance across 2.18 Å (F–Ti, the film's atom first); contacts within 1.17 times their covalent radii and 0.7 Å of both atoms' shortest: F–Ti 6.2 per nm² at 2.18–2.19 Å", "structure": {"cell_A": [[7.952, 0.0, 0.0], [0.0, 8.076, 0.0], [0.0, 0.0, 50.4]], "symbols": "Ba O Ti O O Ba O Ti O O Ba O Ti O O Ba O Ti O O Ba O Ti O O Ba O Ti O O Ba O Ti O O Ba O Ti O O Ba O Ti O O Ba O Ti O O Ba O Ti O O Ba O Ti O O Ba O Ti O O Ba O Ti O O Ba O Ti O O Ba O Ti O O Ba O Ti O O Ba O Ti O O Ba O Ti O O Ba O Ti O O F Bi O O Bi F F Bi O O Bi F F Bi O O Bi F F Bi O O Bi F F Bi O O Bi F F Bi O O Bi F F Bi O O Bi F F Bi O O Bi F F Bi O O Bi F F Bi O O Bi F F Bi O O Bi F F Bi O O Bi F F Bi O O Bi F F Bi O O Bi F F Bi O O Bi F", "substrate_atoms": 100, "positions_from_the_learned_potential_A": [[0.01, 0.02, 6.61], [1.98, 1.97, 6.56], [2.0, 2.07, 8.46], [1.99, 3.97, 8.47], [7.94, 1.98, 8.47], [0.0, 0.01, 10.51], [1.99, 1.97, 10.5], [1.99, 2.09, 12.47], [1.99, 3.95, 12.47], [0.0, 1.97, 12.47], [0.0, 0.01, 14.46], [1.99, 1.97, 14.46], [1.99, 2.09, 16.45], [1.99, 3.95, 16.45], [0.0, 1.97, 16.45], [0.0, 0.01, 18.44], [1.99, 1.97, 18.44], [2.05, 2.12, 20.42], [2.0, 3.95, 20.41], [7.91, 1.97, 20.43], [7.94, 0.02, 22.42], [1.96, 2.03, 22.4], [2.0, 2.15, 24.32], [1.96, 3.96, 24.43], [7.84, 1.91, 24.3], [0.01, 4.06, 6.61], [1.98, 6.01, 6.56], [2.0, 6.11, 8.46], [1.99, 8.01, 8.47], [7.94, 6.02, 8.47], [0.0, 4.05, 10.51], [1.99, 6.01, 10.5], [1.99, 6.13, 12.47], [1.99, 7.99, 12.47], [0.0, 6.01, 12.47], [0.0, 4.05, 14.46], [1.99, 6.01, 14.46], [1.99, 6.13, 16.45], [1.99, 7.99, 16.45], [0.0, 6.01, 16.45], [0.0, 4.05, 18.44], [1.99, 6.01, 18.44], [1.93, 6.14, 20.42], [2.0, 7.98, 20.42], [0.05, 6.0, 20.43], [0.01, 4.05, 22.48], [2.08, 6.02, 22.4], [1.93, 6.24, 24.3], [1.96, 8.04, 24.27], [0.14, 6.02, 24.33], [3.99, 0.02, 6.61], [5.96, 1.97, 6.56], [5.98, 2.07, 8.46], [5.96, 3.97, 8.47], [3.97, 1.98, 8.47], [3.98, 0.01, 10.51], [5.96, 1.97, 10.5], [5.96, 2.09, 12.47], [5.96, 3.95, 12.47], [3.98, 1.97, 12.47], [3.98, 0.01, 14.46], [5.96, 1.97, 14.46], [5.96, 2.09, 16.45], [5.96, 3.95, 16.45], [3.98, 1.97, 16.45], [3.98, 0.01, 18.44], [5.96, 1.97, 18.44], [6.01, 2.11, 20.42], [5.96, 3.94, 20.42], [3.94, 1.97, 20.41], [3.96, 0.03, 22.47], [5.88, 1.96, 22.4], [6.03, 2.02, 24.31], [5.97, 3.81, 24.47], [3.82, 1.93, 24.48], [3.99, 4.06, 6.61], [5.96, 6.01, 6.56], [5.98, 6.11, 8.46], [5.96, 8.01, 8.47], [3.97, 6.02, 8.47], [3.98, 4.05, 10.51], [5.96, 6.01, 10.5], [5.96, 6.13, 12.47], [5.96, 7.99, 12.47], [3.98, 6.01, 12.47], [3.98, 4.05, 14.46], [5.96, 6.01, 14.46], [5.96, 6.13, 16.45], [5.96, 7.99, 16.45], [3.98, 6.01, 16.45], [3.98, 4.05, 18.44], [5.96, 6.01, 18.44], [5.89, 6.13, 20.42], [5.96, 7.96, 20.43], [4.02, 6.0, 20.42], [3.99, 4.05, 22.53], [5.99, 5.94, 22.42], [5.94, 6.12, 24.31], [6.0, 7.89, 24.31], [4.11, 6.0, 24.49], [4.77, 6.39, 43.84], [7.15, 5.58, 43.02], [6.35, 7.2, 41.68], [5.56, 4.77, 41.66], [4.76, 6.39, 40.33], [7.15, 5.58, 39.45], [4.78, 6.39, 37.44], [7.17, 5.59, 36.58], [6.37, 7.2, 35.23], [5.58, 4.78, 35.22], [4.78, 6.4, 33.87], [7.17, 5.59, 33.0], [4.71, 6.35, 31.0], [7.14, 5.65, 30.11], [6.33, 7.29, 28.68], [5.53, 4.89, 28.81], [4.63, 6.39, 27.46], [6.58, 5.81, 26.35], [6.36, 3.16, 43.84], [0.78, 2.35, 43.02], [7.94, 3.97, 41.68], [7.15, 1.54, 41.66], [6.35, 3.16, 40.33], [0.79, 2.35, 39.45], [6.37, 3.16, 37.44], [0.81, 2.36, 36.58], [0.01, 3.97, 35.23], [7.17, 1.55, 35.22], [6.37, 3.17, 33.87], [0.81, 2.36, 33.0], [6.33, 3.22, 31.0], [0.8, 2.3, 30.11], [0.0, 3.98, 28.93], [7.23, 1.58, 28.66], [6.35, 3.31, 27.45], [1.34, 2.13, 26.38], [1.58, 4.78, 43.84], [3.97, 3.97, 43.02], [3.17, 5.58, 41.68], [2.38, 3.16, 41.66], [1.58, 4.78, 40.33], [3.97, 3.96, 39.45], [1.6, 4.78, 37.44], [3.99, 3.98, 36.58], [3.19, 5.59, 35.23], [2.39, 3.17, 35.22], [1.6, 4.78, 33.87], [3.99, 3.97, 33.0], [1.63, 4.7, 31.01], [3.97, 3.97, 30.22], [3.07, 5.54, 28.82], [2.42, 3.06, 28.8], [1.6, 4.64, 27.45], [3.97, 3.98, 26.82], [3.18, 1.55, 43.84], [5.56, 0.74, 43.02], [4.76, 2.35, 41.68], [3.97, 8.01, 41.66], [3.17, 1.55, 40.33], [5.56, 0.73, 39.45], [3.19, 1.55, 37.44], [5.58, 0.74, 36.58], [4.78, 2.36, 35.23], [3.98, 8.01, 35.22], [3.19, 1.55, 33.87], [5.58, 0.74, 33.0], [3.24, 1.59, 31.0], [5.62, 0.77, 30.11], [4.87, 2.4, 28.81], [3.97, 8.01, 28.92], [3.32, 1.55, 27.45], [5.79, 1.35, 26.34], [7.95, 8.01, 43.84], [2.37, 7.2, 43.02], [1.58, 0.74, 41.68], [0.78, 6.39, 41.66], [7.94, 8.01, 40.33], [2.38, 7.19, 39.45], [0.01, 8.01, 37.44], [2.4, 7.21, 36.58], [1.6, 0.74, 35.23], [0.8, 6.4, 35.22], [0.01, 8.01, 33.87], [2.4, 7.2, 33.0], [7.95, 8.01, 30.95], [2.32, 7.18, 30.11], [1.61, 0.66, 28.68], [0.71, 6.36, 28.67], [7.95, 8.01, 27.34], [2.19, 6.65, 26.42]], "relaxed_positions_A": [[0.01, 0.02, 6.61], [1.98, 1.97, 6.56], [2.0, 2.07, 8.46], [1.99, 3.97, 8.47], [7.94, 1.98, 8.47], [0.0, 0.01, 10.51], [1.99, 1.97, 10.5], [1.99, 2.09, 12.47], [1.99, 3.95, 12.47], [0.0, 1.97, 12.47], [0.0, 0.01, 14.46], [1.99, 1.97, 14.46], [1.99, 2.09, 16.45], [1.99, 3.95, 16.45], [0.0, 1.97, 16.45], [0.0, 0.01, 18.44], [1.99, 1.97, 18.44], [2.05, 2.11, 20.41], [2.0, 3.95, 20.41], [7.91, 1.98, 20.43], [7.94, 0.01, 22.42], [1.96, 2.03, 22.41], [1.99, 2.14, 24.32], [1.96, 3.96, 24.44], [7.84, 1.9, 24.31], [0.01, 4.06, 6.61], [1.98, 6.01, 6.56], [2.0, 6.11, 8.46], [1.99, 8.01, 8.47], [7.94, 6.02, 8.47], [0.0, 4.05, 10.51], [1.99, 6.01, 10.5], [1.99, 6.13, 12.47], [1.99, 7.99, 12.47], [0.0, 6.01, 12.47], [0.0, 4.05, 14.46], [1.99, 6.01, 14.46], [1.99, 6.13, 16.45], [1.99, 7.99, 16.45], [0.0, 6.01, 16.45], [0.0, 4.05, 18.44], [1.99, 6.01, 18.44], [1.93, 6.13, 20.41], [1.99, 7.98, 20.42], [0.05, 6.0, 20.43], [0.02, 4.05, 22.48], [2.08, 6.02, 22.41], [1.94, 6.24, 24.3], [1.95, 8.04, 24.28], [0.14, 6.01, 24.34], [3.99, 0.02, 6.61], [5.96, 1.97, 6.56], [5.98, 2.07, 8.46], [5.96, 3.97, 8.47], [3.97, 1.98, 8.47], [3.98, 0.01, 10.51], [5.96, 1.97, 10.5], [5.96, 2.09, 12.47], [5.96, 3.95, 12.47], [3.98, 1.97, 12.47], [3.98, 0.01, 14.46], [5.96, 1.97, 14.46], [5.96, 2.09, 16.45], [5.96, 3.95, 16.45], [3.98, 1.97, 16.45], [3.98, 0.01, 18.44], [5.96, 1.97, 18.44], [6.01, 2.11, 20.41], [5.96, 3.94, 20.42], [3.94, 1.97, 20.41], [3.96, 0.02, 22.47], [5.88, 1.95, 22.41], [6.03, 2.01, 24.31], [5.97, 3.81, 24.48], [3.81, 1.92, 24.5], [3.99, 4.06, 6.61], [5.96, 6.01, 6.56], [5.98, 6.11, 8.46], [5.96, 8.01, 8.47], [3.97, 6.02, 8.47], [3.98, 4.05, 10.51], [5.96, 6.01, 10.5], [5.96, 6.13, 12.47], [5.96, 7.99, 12.47], [3.98, 6.01, 12.47], [3.98, 4.05, 14.46], [5.96, 6.01, 14.46], [5.96, 6.13, 16.45], [5.96, 7.99, 16.45], [3.98, 6.01, 16.45], [3.98, 4.05, 18.44], [5.96, 6.01, 18.44], [5.9, 6.12, 20.41], [5.96, 7.96, 20.43], [4.02, 6.0, 20.42], [3.99, 4.05, 22.53], [5.99, 5.94, 22.42], [5.95, 6.11, 24.31], [6.0, 7.89, 24.32], [4.11, 6.0, 24.5], [4.76, 6.39, 43.81], [7.14, 5.58, 42.99], [6.34, 7.2, 41.65], [5.55, 4.77, 41.63], [4.75, 6.39, 40.3], [7.14, 5.58, 39.42], [4.77, 6.39, 37.41], [7.16, 5.59, 36.55], [6.36, 7.2, 35.2], [5.57, 4.78, 35.19], [4.77, 6.4, 33.84], [7.16, 5.59, 32.97], [4.72, 6.38, 30.99], [7.15, 5.64, 30.1], [6.34, 7.28, 28.68], [5.53, 4.88, 28.8], [4.64, 6.38, 27.44], [6.61, 5.77, 26.37], [6.35, 3.16, 43.81], [0.78, 2.35, 42.99], [7.93, 3.97, 41.65], [7.14, 1.54, 41.63], [6.34, 3.16, 40.3], [0.78, 2.35, 39.42], [6.36, 3.16, 37.41], [0.8, 2.36, 36.55], [-0.0, 3.97, 35.2], [7.16, 1.55, 35.19], [6.36, 3.17, 33.84], [0.8, 2.36, 32.97], [6.35, 3.21, 30.98], [0.8, 2.31, 30.1], [0.0, 3.98, 28.89], [7.23, 1.57, 28.67], [6.34, 3.29, 27.44], [1.31, 2.15, 26.4], [1.58, 4.78, 43.81], [3.96, 3.97, 42.99], [3.16, 5.58, 41.65], [2.37, 3.16, 41.63], [1.57, 4.78, 40.3], [3.96, 3.96, 39.42], [1.59, 4.78, 37.41], [3.98, 3.97, 36.55], [3.18, 5.59, 35.2], [2.38, 3.17, 35.19], [1.59, 4.78, 33.84], [3.98, 3.97, 32.97], [1.61, 4.72, 31.0], [3.97, 3.97, 30.18], [3.09, 5.54, 28.81], [2.42, 3.07, 28.79], [1.6, 4.65, 27.44], [3.97, 3.97, 26.79], [3.17, 1.55, 43.81], [5.55, 0.73, 42.99], [4.75, 2.35, 41.65], [3.96, 8.0, 41.63], [3.16, 1.55, 40.3], [5.55, 0.73, 39.42], [3.18, 1.55, 37.41], [5.57, 0.74, 36.55], [4.77, 2.36, 35.2], [3.98, 8.01, 35.19], [3.18, 1.55, 33.84], [5.57, 0.74, 32.97], [3.23, 1.56, 30.99], [5.61, 0.75, 30.1], [4.85, 2.39, 28.8], [3.97, 8.01, 28.89], [3.3, 1.55, 27.43], [5.76, 1.31, 26.36], [7.94, 8.01, 43.81], [2.37, 7.2, 42.99], [1.57, 0.74, 41.65], [0.78, 6.39, 41.63], [7.93, 8.01, 40.3], [2.37, 7.19, 39.42], [-0.0, 8.01, 37.41], [2.39, 7.2, 36.55], [1.59, 0.74, 35.2], [0.79, 6.4, 35.19], [-0.0, 8.01, 33.84], [2.39, 7.2, 32.97], [7.95, 8.01, 30.94], [2.33, 7.19, 30.1], [1.6, 0.66, 28.68], [0.72, 6.36, 28.66], [7.95, 8.01, 27.34], [2.22, 6.68, 26.43]], "largest_force_eV_per_A": 0.16}, "notes_on_the_results": {"warnings": ["In the slab of BiOF, the elements' potentials have shifted from the bulk's by amounts that differ by 0.41 eV, and their mean places its edges.", "The comparison with measurements had no search of the whole zone, and took every spin–orbit shift from r²SCAN, so it doesn't test how the edges of BiOF are found here."]}, "run_times": ["structure search with the learned potential PET-MAD and D3 (190 atoms): 931 s on 16 vCPUs (AMD EPYC).", "r²SCAN+rVV10 potentials and edges of a bulk crystal in our DFT code, 2 runs (5 to 6 atoms): 4 to 7 s each on 16 vCPUs (AMD EPYC, Intel Xeon).", "HSE06 band edges of a bulk crystal in our DFT code, 2 runs (5 to 6 atoms): 6 to 14 s each on 16 vCPUs (AMD EPYC, Intel Xeon).", "r²SCAN+rVV10 relaxation of a slab in our DFT code, 5 runs (90 to 190 atoms): 61 to 656 s each on 16 vCPUs (AMD EPYC).", "r²SCAN+rVV10 single point of a slab in our DFT code, 5 runs (90 to 190 atoms): 78 to 481 s each on 16 vCPUs (AMD EPYC, Intel Xeon).", "HSE06 band edges of BaTiO₃, at listed points and over the zone, in our DFT code (5 atoms): 11 s on 16 vCPUs (AMD EPYC).", "HSE06 band edges of BiOF, at listed points and over the zone, in our DFT code (6 atoms): 12 s on 16 vCPUs (AMD EPYC).", "HSE06 band edges of BiOF over the zone, without and with spin–orbit coupling, each started from r²SCAN, in our DFT code (6 atoms): 38 s on 16 vCPUs (Intel Xeon)."]}